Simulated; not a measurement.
{"property": "energy of slip along a plane", "host": "Si", "host_structure": "diamond-cubic", "slip": "slip by 1/6[1 1 -2] on (1 1 1), in the glide set", "condition": "−2% of biaxial strain", "series": ["The slip by 1/6[1 1 -2] on (1 1 1), in the glide set in diamond-cubic Si, by biaxial strain"], "definition": "It's the generalised stacking-fault energy: the excess over the perfect crystal, for each unit of area, as the crystal above a plane slips on that below. Its highest value is the unstable fault energy, and isn't a dislocation's Peierls barrier. On the straight path the atoms and the cell relax only along the normal. No atom relaxes along the vector, and the plane keeps its smallest cell, so a lower route may exist. The strain lies in the fault's plane, and the crystal is free along the normal.", "method": "r²SCAN, with plane waves and PAW, in a leaning periodic cell of 14 atoms with no vacuum, and one slip plane in its 22 Å. The learned potential PET-MAD mapped 99 shifts, up to 0.8 Å to either side of the straight path, in the unstrained neutral crystal. It found no route over 4% lower, and r²SCAN's top fell by under 2% when it was shaken and freed sideways. The plane waves faded out smoothly about a cutoff of 300 eV, with Gaussian smearing of 0.05 eV, and energies are taken to zero width. It was relaxed on 7×7×1 (generalised) k-points, and its energy is on 12×12×1 (generalised). The DFT code's search for lower electronic states ran on each final structure, and included magnetic ones. HSE06, PBEsol and LDA repeated the highest points and the end as single points on r²SCAN's structures, at 300, 300 and 300 eV. The structures were scaled by 0.998 for PBEsol and 0.992 for LDA, which brings the pure host to that functional's own volume. HSE06 took the coarser mesh, and its energies add r²SCAN's change from that to the finer one. There is no spin–orbit coupling, and no vibration or temperature. Neighbours are listed out to 2.88 Å, or to 1.22 times the nearest one's distance if that is more.", "known_errors": "The energy of slip hasn't been checked against measurements. Cells half as long again moved six curves' tops by 0.3% on average. A search on a wider grid, with about four times the points, found no lower unbroken path for any of 20 curves drawn at random. The effect of strain or of carriers hasn't been checked against measurements.", "geometry_r2SCAN": {"vector_in_the_printed_cells_ang": [1.886, 1.089, 0.0], "its_length_ang": 2.178, "gap_between_the_atomic_planes_ang": 0.817}, "straight_path": {"highest_energy_mJ_per_m2": {"r2SCAN": 1985, "HSE06": 2064, "PBEsol": 1800, "LDA": 1826}, "agreement": "The methods agree on the sign. They span 264, or 14% of their mean size.", "its_share_of_the_vector": 0.5, "steepest_slope_r2SCAN_GPa": 30.08, "curve_r2SCAN": {"share_of_the_vector": [0.1, 0.2, 0.3, 0.4, 0.5, 0.6, 0.7, 0.8, 0.9, 1.0], "energy_mJ_per_m2": [337, 973, 1525, 1862, 1985, 1871, 1542, 996, 365, 29.7], "restoring_stress_GPa": [26.78, 28.4, 20.5, 10.94, 0.2, -10.33, -20.12, -28.27, -26.4, 0.0], "expansion_along_the_normal_ang": [0.05, 0.13, 0.23, 0.26, 0.28, 0.27, 0.22, 0.14, 0.07, 0.04], "gap_on_the_mesh_eV": [0.03, 0.0, 0.0, 0.0, 0.0, 0.0, 0.0, 0.0, 0.02, 0.69], "shortest_distance_across_the_plane_ang": ["Si–Si 2.25", "Si–Si 2.22", "Si–Si 2.22", "Si–Si 2.22", "Si–Si 2.22", "Si–Si 2.22", "Si–Si 2.22", "Si–Si 2.22", "Si–Si 2.25", "Si–Si 2.33"]}, "at_the_highest_point_r2SCAN": {"on_the_coarser_mesh_mJ_per_m2": 2022, "nearest_inequivalent_atoms": [{"element": "Si", "height_ang": -3.72, "neighbours_ang": "3 Si at 2.324, 1 Si at 2.357"}, {"element": "Si", "height_ang": -2.91, "neighbours_ang": "4 Si at 2.324"}, {"element": "Si", "height_ang": -0.58, "neighbours_ang": "2 Si at 2.217, 1 Si at 2.324"}], "cell_ang": [[3.773, 0.0, 0.0], [1.886, 3.267, 0.0], [-0.943, 1.634, 22.474]], "atoms_ang": ["Si 1.886 1.089 0.249", "Si 1.886 1.089 2.604", "Si 3.773 2.178 3.419", "Si 3.773 2.178 5.776", "Si 1.886 3.267 6.587", "Si 1.886 3.267 8.911", "Si 2.830 1.634 10.075", "Si 2.830 1.634 12.399", "Si 0.943 2.723 13.210", "Si 0.943 2.723 15.567", "Si 2.830 3.812 16.382", "Si 2.830 3.812 18.737", "Si 2.830 1.634 19.553", "Si 2.830 1.634 21.908"]}}, "energy_at_the_straight_path's_end_mJ_per_m2": {"r2SCAN": 29.7, "HSE06": 26.6, "PBEsol": 10.6, "LDA": 11.0}, "perfect_crystal_r2SCAN": {"space_group": "Fd-3m (227)", "unstrained_cell_to_which_the_indices_refer": {"a_ang": 5.444, "b_ang": 5.444, "c_ang": 5.444, "alpha": 90.0, "beta": 90.0, "gamma": 90.0}, "bulk_modulus_at_fixed_shape_and_sites_GPa": 97, "unstrained_gap_eV": 0.77, "stress_xx_yy_zz_GPa_tension_positive": [-4.9, -4.9, -0.1], "atoms": [{"element": "Si", "neighbours_ang": "3 Si at 2.326, 1 Si at 2.354", "bader_charge_e": 0.0}]}, "run_times": ["r²SCAN relaxation of the perfect crystal, in the DFT code (2 atoms): 6 s on 8 vCPUs (AMD EPYC).", "a search of paths of slip on the learned potential PET-MAD (8 atoms): 19 s on 16 vCPUs (AMD EPYC).", "r²SCAN single points of the perfect crystal, in the DFT code (14 atoms): 19 s on 8 vCPUs (AMD EPYC).", "r²SCAN relaxations and single points along a slip, in the DFT code, 2 runs (14 atoms): 16 to 123 s each on 16 vCPUs (AMD EPYC).", "HSE06 single points on r²SCAN's structures, in the DFT code (14 atoms): 14 s on one H200.", "PBEsol search for the perfect crystal's volume, in the DFT code (2 atoms): 4 s on 8 vCPUs (AMD EPYC).", "PBEsol single points on r²SCAN's structures, in the DFT code (14 atoms): 17 s on 16 vCPUs (AMD EPYC).", "LDA search for the perfect crystal's volume, in the DFT code (2 atoms): 4 s on 8 vCPUs (AMD EPYC).", "LDA single points on r²SCAN's structures, in the DFT code (14 atoms): 16 s on 16 vCPUs (AMD EPYC)."]}